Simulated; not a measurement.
{"property": "cleavage", "host": "TiO2", "host_structure": "rutile-type", "plane": "(1 1 1)", "series": ["The cleavage of rutile-type TiO2", "The cleavage of rutile-type crystals on (1 1 1)"], "definition": "The work of separation is the energy to part the crystal at a cut, per unit area, and so is the sum of the two new faces' energies. The rigid one moves the two sides apart with no atom relaxed, and the traction is its slope with the opening. The cut is the one with the lowest relaxed work that was found in the plane's own cell, and the lowest work also counts any wider cell that was searched. Griffith's toughness is the stress intensity at which a sharp mode-I crack on this plane releases the lowest work, by anisotropic elasticity in plane strain. It is given as a range over the directions of the crack's front. It leaves out lattice trapping and plastic flow, so a ductile metal's real toughness is far higher. The z axis is the plane's normal, so a slab's upper face is (1 1 1).", "method": "r²SCAN in VASP 6.6.1 (a patched build), on 42 atoms that are 15.3 Å thick, in a cell of 5.46 × 5.46 Å at 73°, with about 12.5 Å of vacuum once they're apart. The learned potential PET-MAD ranked 20 cuts of the plane's own cell, and searched the lowest for other forms, in 208 relaxations from shakes and bursts of heat. It searched 3 doubled cells likewise, for reconstructions and stepped cuts, in 3624 more. r²SCAN then relaxed the starts that are listed, and every value and structure here is DFT's. No atom was added or removed, and a reconstruction of a longer period would be missed. Forms in which N or O pairs as in a molecule were left out, where there was any other. Proposed forms in which a layer peels off were left out, since in a metastable crystal they begin another phase. So were clean faces on which the search's heat or hard shakes had put an atom on another element's site, or sunk one metal below another, which takes diffusion. The slab's middle, with 11 of its atoms, was held as in the crystal. The rest was relaxed on 8 k-points, and the energy is on 25 k-points, with Gaussian smearing of 0.07 eV and, where its faces differ, a dipole correction. A relaxation had that only if the slab has a gap and its two vacuum levels differ by over 1 eV. The closed cell has the same points in the plane, and its cut was opened by lengthening its third vector. All values are from plane waves to 600 eV and the PAW datasets Ti_sv_GW and O_GW_new. Stresses were corrected for the basis's Pulay stress. Moments, parallel on each face, were tried on the atoms that lose bonds, in the rigid cut and in any low slab with a gap under 0.6 eV. A magnetic state is given if it's over 4 meV lower, so where moments are just setting in, a traction can be too high by a few per cent of the peak. PBEsol and r²SCAN+rVV10 repeated the key energies, and the traction at r²SCAN's peak, as single points on its structures, strained to their own lattices, but for r²SCAN+rVV10, which is on r²SCAN's. HSE06 repeated the relaxed work on the unstrained structures and 8 k-points, with r²SCAN's change to the finer mesh added. The other functionals had the starting moments of r²SCAN's magnetic states, and tried no others. Bader's charges are from critic2. Neighbours are listed out to 2.38 Å, or to 1.22 times the nearest one's distance if that is more, and gaps are those on the k-mesh. There is no spin–orbit coupling, zero-point motion or temperature.", "known_errors": "On the cases calculated so far, the main method missed its check against published measurements, most of them taken from abstracts or at second hand: Griffith's toughness was off by 31% (0.18 MPa√m) at the median of 37 measured planes of brittle crystals, and too low in 25, and the order was right in 92% of the pairs whose measurements differ by over 30%. The plane of lowest toughness was one that is seen to cleave most readily in 36 of 47 crystals. In a sample of planes, a finer k-mesh or a thicker slab moved the work by under 1%, but by 3% where a face reconstructs deeply. Single points in a second code, our DFT code, on the same structures gave most works within 2%, and all within about 4%. With dispersion a slab still attracts its images: twice the vacuum raised such functionals' works by up to 0.013 J/m², which is 3% of a layered crystal's. A harder search of the wider cells was then added wherever a wider form competes, except in metallic elements, but such a plane may have a still lower one. The traction is that of the cut of the lowest rigid work, and on the learned potential another cut's peak is over 10% lower in 4% of planes.", "doubts": ["The cut's two faces differ, and charge or a field can pass between them through so thin a slab. The work may then depend on its thickness.", "Some of these results are doubtful; see the notes after them."], "rigid_work_of_separation_J_per_m2": {"r2SCAN": 6.25, "PBEsol": 5.8, "r2SCAN+rVV10": 6.71}, "relaxed_work_of_separation_J_per_m2": {"r2SCAN": 2.56, "PBEsol": 2.26, "r2SCAN+rVV10": 3.05, "HSE06": 2.2}, "relaxed_work_of_separation_in_a_wider_cell_J_per_m2": {"r2SCAN": 2.43, "PBEsol": 2.13, "r2SCAN+rVV10": 2.93, "HSE06": 2.13}, "agreement_on_the_lowest_work": "The methods span 0.8 J/m², or 33% of their mean size.", "peak_traction_GPa": {"r2SCAN": 40.4, "PBEsol": 38.4, "r2SCAN+rVV10": 41.9}, "agreement_on_the_traction": "The methods span 3.5 GPa, or 9% of their mean size.", "opening_at_the_peak_r2SCAN_ang": 0.52, "Griffith_toughness_r2SCAN_MPa_sqrt_m": [0.89, 0.99], "stiffness_along_the_normal_r2SCAN_GPa": 462, "cut": {"bonds_broken_in_the_cell": "4 Ti–O of 1.95 Å, 2 Ti–O of 1.98 Å", "outermost_atoms": "1 O on both faces", "shape": "the sides interlock by 0.24 Å", "bonds_broken_per_nm2": 21.0, "rigid_work_per_broken_bond_r2SCAN_eV": 1.86}, "perfect_crystal_r2SCAN": {"space_group": "P4_2/mnm (136)", "conventional_cell_to_which_the_indices_refer": {"a_ang": 4.597, "c_ang": 2.953}, "gap_eV": 2.21, "atoms": [{"element": "O", "neighbours_ang": "2 Ti at 1.947, 1 Ti at 1.981", "bader_charge_e": -1.18}, {"element": "Ti", "neighbours_ang": "4 O at 1.947, 2 O at 1.981", "bader_charge_e": 2.37}]}, "rigid_opening_r2SCAN": {"columns": ["opening_ang", "energy_J_per_m2", "traction_GPa", "gap_eV"], "rows": ["0 | 0.0 | -0.01 | 2.21", "0.15 | 0.198 | 23.9 | 2.14", "0.3 | 0.659 | 35.7 | 1.97", "0.45 | 1.234 | 40.1 | 1.76", "0.52 | 1.517 | 40.4 | 1.68", "0.6 | 1.841 | 40.1 | 1.56", "0.8 | 2.618 | 36.9 | 1.32", "1.05 | 3.465 | 30.6 | 1.12", "1.4 | 4.384 | 21.9 | 0.97", "1.9 | 5.235 | 12.7 | 0.92", "2.6 | 5.842 | 5.37 | 1.04", "3.6 | 6.144 | 1.33 | 1.25", "apart | 6.247 | – | 1.58"]}, "starts_on_the_coarser_mesh_r2SCAN": [{"start": "the rigid cut", "cut": {"bonds_broken_in_the_cell": "4 Ti–O of 1.95 Å, 4 Ti–O of 1.98 Å", "outermost_atoms": "1 O on both faces", "shape": "the sides interlock by 1.95 Å"}, "work_J_per_m2": 2.95, "ended": "with atoms on other sites"}, {"start": "the rigid cut", "cut": {"bonds_broken_in_the_cell": "6 Ti–O of 1.95 Å", "outermost_atoms": "1 O on both faces", "shape": "the sides interlock by 0.48 Å"}, "work_J_per_m2": 2.85}, {"start": "the rigid cut", "work_J_per_m2": 2.88}, {"start": "another start's end, with its atoms renumbered", "work_J_per_m2": 2.88}, {"start": "the potential's lowest", "work_J_per_m2": 2.56, "ended": "as the one given"}, {"start": "the potential's lowest", "work_J_per_m2": 2.78}, {"start": "the potential's lowest", "work_J_per_m2": 2.78}, {"start": "a shake of the best", "work_J_per_m2": 2.56}, {"start": "the potential's lowest", "cells": 2, "cut": "another, which is stepped", "work_J_per_m2": 2.43, "ended": "as the one given"}, {"start": "the potential's lowest", "cells": 2, "cut": "another, which is stepped", "work_J_per_m2": 2.49}, {"start": "a shake of the best", "cells": 2, "cut": "another, which is stepped", "work_J_per_m2": 2.43}], "relaxed_slab_r2SCAN": {"slab_gap_eV": 2.48, "ionisation_energy_of_the_highest_filled_level_which_may_be_a_surface_state_eV": {"upper_face": 9.38, "lower_face": 6.9}, "outermost_atoms_of_the_upper_face": [{"element": "O", "depth_ang": 0.0, "moved_outwards_ang": 0.18, "moved_sideways_ang": 0.15, "neighbours_ang": "1 Ti at 1.605", "bader_charge_e": -0.84}, {"element": "Ti", "depth_ang": 1.57, "moved_outwards_ang": -0.3, "moved_sideways_ang": 1.76, "neighbours_ang": "1 O at 1.605, 1 O at 1.957, 1 O at 2.013, 1 O at 2.038, 1 O at 2.098", "bader_charge_e": 2.13}, {"element": "O", "depth_ang": 2.11, "moved_outwards_ang": 0.01, "moved_sideways_ang": 0.18, "neighbours_ang": "1 Ti at 1.873, 1 Ti at 1.960, 1 Ti at 2.013", "bader_charge_e": -1.18}, {"element": "O", "depth_ang": 2.23, "moved_outwards_ang": 0.14, "moved_sideways_ang": 0.48, "neighbours_ang": "1 Ti at 1.872, 1 Ti at 1.916, 1 Ti at 2.098", "bader_charge_e": -1.17}, {"element": "O", "depth_ang": 2.3, "moved_outwards_ang": 0.07, "moved_sideways_ang": 0.21, "neighbours_ang": "1 Ti at 1.849, 1 Ti at 2.009, 1 Ti at 2.038", "bader_charge_e": -1.19}], "outermost_atoms_of_the_lower_face": [{"element": "O", "depth_ang": 0.0, "moved_outwards_ang": 0.11, "moved_sideways_ang": 0.72, "neighbours_ang": "1 Ti at 1.812, 1 Ti at 1.833", "bader_charge_e": -1.09}, {"element": "O", "depth_ang": 0.12, "moved_outwards_ang": 0.22, "moved_sideways_ang": 0.71, "neighbours_ang": "1 Ti at 1.759, 1 Ti at 1.830", "bader_charge_e": -1.06}, {"element": "Ti", "depth_ang": 0.57, "moved_outwards_ang": 0.86, "moved_sideways_ang": 1.94, "neighbours_ang": "1 O at 1.759, 1 O at 1.813, 1 O at 1.833, 1 O at 1.901", "bader_charge_e": 2.24}, {"element": "O", "depth_ang": 0.65, "moved_outwards_ang": -0.06, "moved_sideways_ang": 0.62, "neighbours_ang": "1 Ti at 1.901, 1 Ti at 1.970, 1 Ti at 2.139", "bader_charge_e": -1.21}, {"element": "Ti", "depth_ang": 1.03, "moved_outwards_ang": -0.68, "moved_sideways_ang": 1.79, "neighbours_ang": "1 O at 1.812, 1 O at 1.830, 1 O at 1.970, 1 O at 1.996, 1 O at 2.055, 1 O at 2.341", "bader_charge_e": 2.32}], "structure": {"cell_ang": [[5.463, 0.0, 0.0], [1.596, 5.225, 0.0], [0.0, 0.0, 28.0]], "atoms_ang": ["O -3.615 -2.893 6.144", "Ti -2.422 -3.790 7.171", "O -0.897 -3.343 6.264", "O -2.161 0.768 8.583", "O -0.689 -0.493 6.789", "Ti 1.882 3.102 6.717", "O -2.427 -2.254 8.446", "Ti -1.256 -0.855 8.820", "O 0.282 -2.181 8.529", "O -0.743 1.920 10.920", "O 0.321 0.463 8.965", "Ti 3.228 2.321 9.797", "O -1.038 -0.869 10.653", "Ti 0.518 0.360 10.727", "O 1.722 -1.228 10.759", "O 0.877 3.114 13.046", "O 2.044 1.531 11.060", "Ti 4.783 3.523 11.994", "O 0.502 0.372 12.807", "Ti 2.056 1.522 13.046", "O 3.234 -0.070 13.046", "O 2.473 4.295 15.231", "O 3.609 2.671 13.285", "Ti 6.383 4.725 14.139", "O 2.098 1.553 14.992", "Ti 3.652 2.703 15.231", "O 4.830 1.111 15.231", "O 4.092 5.470 17.429", "O 5.205 3.853 15.471", "Ti 8.036 5.973 16.315", "O 3.640 2.704 17.229", "Ti 5.171 3.770 17.424", "O 6.337 2.220 17.468", "O 5.845 6.539 19.669", "O 6.863 4.910 17.562", "Ti 9.756 6.897 18.732", "O 5.258 4.000 19.324", "Ti 6.990 4.924 19.326", "O 7.619 3.210 19.740", "O 7.260 7.985 21.968", "O 8.405 6.030 19.856", "Ti 12.837 7.673 20.397"]}}, "slab_in_the_wider_cell_r2SCAN": {"cell": "5.46 × 10.69 Å at 102°", "sort": "a stepped cut, which shares the atoms otherwise between the sides", "slab_gap_eV": 2.51, "ionisation_energy_of_the_highest_filled_level_which_may_be_a_surface_state_eV": 7.92, "outermost_atoms_of_either_face": [{"element": "O", "depth_ang": 0.0, "neighbours_ang": "1 Ti at 1.804, 1 Ti at 1.828", "bader_charge_e": -1.04}, {"element": "O", "depth_ang": 0.09, "neighbours_ang": "1 Ti at 1.790, 1 Ti at 1.830", "bader_charge_e": -1.05}, {"element": "O", "depth_ang": 0.25, "neighbours_ang": "1 Ti at 1.761, 1 Ti at 1.975", "bader_charge_e": -1.08}, {"element": "O", "depth_ang": 0.57, "neighbours_ang": "1 Ti at 1.799, 1 Ti at 1.854", "bader_charge_e": -1.02}, {"element": "Ti", "depth_ang": 0.75, "neighbours_ang": "1 O at 1.790, 1 O at 1.828, 1 O at 1.975, 1 O at 2.022, 1 O at 2.133, 1 O at 2.257", "bader_charge_e": 2.29}], "structure": {"cell_ang": [[5.463, 0.0, 0.0], [-2.272, 10.45, 0.0], [0.0, 0.0, 28.3]], "atoms_ang": ["O -5.045 -3.690 6.205", "O -0.912 3.509 8.349", "Ti -3.855 -2.520 6.951", "O -1.917 -5.573 6.779", "O -4.105 -0.624 6.456", "Ti 0.835 4.203 8.388", "O 1.810 2.626 8.460", "O -0.262 6.581 8.402", "O -2.215 -2.815 6.297", "O 2.161 5.576 8.949", "Ti 1.833 0.357 7.839", "Ti 2.107 6.488 7.165", "O -2.970 -1.393 8.531", "O 0.539 4.400 10.561", "Ti -1.158 -0.903 8.902", "O -0.123 -2.343 8.388", "O -1.879 0.831 8.336", "Ti 1.992 5.477 10.823", "O 3.278 3.956 10.792", "O 0.878 7.187 10.825", "O 0.450 0.256 8.982", "O 3.623 6.704 11.073", "Ti 3.506 2.574 9.396", "Ti 4.756 7.528 9.864", "O -1.114 -0.808 10.669", "O 2.098 5.597 12.807", "Ti 0.563 0.446 10.929", "O 1.612 -1.244 10.939", "O -0.675 1.961 10.766", "Ti 3.652 6.747 13.046", "O 4.830 5.154 13.046", "O 2.473 8.339 13.046", "O 2.036 1.467 11.117", "O 5.205 7.896 13.285", "Ti 4.776 3.546 11.910", "Ti 6.328 8.765 11.998", "O 0.503 0.372 12.807", "O 3.694 6.778 14.993", "Ti 2.056 1.521 13.046", "O 3.234 -0.071 13.046", "O 0.877 3.113 13.046", "Ti 5.247 7.928 15.232", "O 6.426 6.336 15.232", "O 4.069 9.520 15.232", "O 3.609 2.671 13.285", "O 6.801 9.077 15.471", "Ti 6.383 4.725 14.139", "Ti 7.979 9.950 14.139", "O 2.098 1.553 14.993", "O 5.267 7.982 17.161", "Ti 3.652 2.703 15.232", "O 4.830 1.110 15.232", "O 2.473 4.295 15.232", "Ti 6.741 9.003 17.349", "O 7.978 7.488 17.512", "O 5.691 10.693 17.339", "O 5.205 3.852 15.471", "O 8.417 10.257 17.609", "Ti 7.991 5.903 16.368", "Ti 9.630 11.135 16.279", "O 3.680 2.745 17.205", "O 6.853 9.193 19.296", "Ti 5.311 3.972 17.455", "O 6.426 2.262 17.453", "O 4.026 5.493 17.486", "Ti 8.461 10.352 19.376", "O 9.182 8.618 19.942", "O 7.426 11.792 19.890", "O 6.764 5.049 17.717", "O 10.273 10.842 19.747", "Ti 9.261 6.875 18.882", "Ti 11.202 12.371 18.414", "O 5.143 3.873 19.329", "O 9.518 12.264 21.981", "Ti 6.468 5.246 19.890", "O 7.565 2.868 19.876", "O 5.494 6.823 19.818", "Ti 11.158 11.969 21.327", "O 11.409 10.073 21.822", "O 9.221 15.022 21.499", "O 8.215 5.940 19.928", "O 12.348 13.139 22.073", "Ti 10.933 9.092 20.439", "Ti 13.851 13.411 21.113"]}}, "notes_on_the_results": {"doubts": ["The narrow slab's relaxation reaches its held middle, whose bonds changed by up to 5.0% and whose forces reach 1.2 eV/Å. So a thicker slab may give a lower work.", "Even in the plane's own cell, the clean faces are a reconstruction that the search found, and which may need heat to form. Relaxed as they were cut, their work without spin is 0.30 J/m², or 12%, higher.", "The wider slab's relaxation reaches its held middle, whose bonds changed by up to 3.4% and whose forces reach 0.9 eV/Å. So a thicker slab may give a lower work."]}, "run_times": ["r²SCAN relaxation of the crystal, in VASP (6 atoms): 274 s on 16 vCPUs (AMD EPYC).", "a search of cuts and their faces on the learned potential PET-MAD (42 atoms): 723 s on 16 vCPUs (Intel Xeon).", "r²SCAN relaxation of a slab, in VASP, 14 runs (42 to 84 atoms): 1,400 to 17,245 s each on 32 vCPUs (AMD EPYC, Intel Xeon).", "r²SCAN relaxation of a slab, from a shake, in VASP, 2 runs (42 to 84 atoms): 4,301 to 6,256 s each on 32 vCPUs (AMD EPYC, Intel Xeon).", "r²SCAN single point of a slab, in VASP, 11 runs (42 to 84 atoms): 469 to 4,460 s each on 32 vCPUs (AMD EPYC, Intel Xeon).", "r²SCAN single point of the closed cell, in VASP, 2 runs (42 atoms): 193 to 327 s each on 32 vCPUs (AMD EPYC).", "r²SCAN single point of a partly opened cut, in VASP, 11 runs (42 atoms): 343 to 984 s each on 32 vCPUs (AMD EPYC, Intel Xeon).", "PBEsol relaxation of the crystal, in VASP (6 atoms): 53 s on 16 vCPUs (AMD EPYC).", "PBEsol single point of the closed cell, in VASP (42 atoms): 479 s on 32 vCPUs (AMD EPYC).", "PBEsol single point of a slab, in VASP, 4 runs (42 to 84 atoms): 1,116 to 4,070 s each on 32 vCPUs (AMD EPYC).", "PBEsol single point of a partly opened cut, in VASP (42 atoms): 577 s on 32 vCPUs (AMD EPYC).", "r²SCAN+rVV10 single point of the closed cell, in VASP (42 atoms): 415 s on 32 vCPUs (Intel Xeon).", "r²SCAN+rVV10 single point of a slab, in VASP, 4 runs (42 to 84 atoms): 1,417 to 3,440 s each on 32 vCPUs (AMD EPYC, Intel Xeon).", "r²SCAN+rVV10 single point of a partly opened cut, in VASP (42 atoms): 673 s on 32 vCPUs (Intel Xeon).", "HSE06 single point of the closed cell, in VASP (42 atoms): 5,020 s on 32 vCPUs (AMD EPYC).", "HSE06 single point of a slab, in VASP, 3 runs (42 to 84 atoms): 17,155 to 34,105 s each on 32 vCPUs (AMD EPYC, Intel Xeon).", "a search of faces in a wider cell on the learned potential PET-MAD, 6 runs (84 atoms): 2,557 to 8,047 s each on 16 vCPUs (AMD EPYC, Intel Xeon).", "r²SCAN phonons and stiffness of the unstrained crystal, in VASP (24 atoms): 652 s on 32 vCPUs (AMD EPYC)."]}